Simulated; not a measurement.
{"property": "local vibrational modes of a defect", "host": "α-quartz SiO₂", "formula": "SiO2", "defect": "C on a site of Si paired with Ga on a site of Si", "symbol": "C_Si–Ga_Si", "charge": "-1", "space_group_of_the_host": "P3_221", "series": ["Local modes of C on a site of Si paired with another defect, in α-quartz SiO₂", "Local modes of C_Si–Ga_Si in α-quartz SiO₂, by charge", "Local modes of C_Si–Ga_Si(-1) across hosts"], "method": "Every value is calculated by DFT, and not measured, in the plane-wave PAW program VASP 6.6.1, and is in the meta-GGA r²SCAN unless it's under another method's name. The cell has 72 sites, on the lattice of r²SCAN in our DFT code, with one mean-value k-point, a cutoff of 500 eV and the PAW files C_GW_new, Ga_d_GW, O_GW_new and Si. Its charge has a uniform background, and its forces no correction for that. Each run began with a rough one in PBEsol, from neutral atoms, whose mismatch in charge can set off a BRMIX warning there. The form and spin that it starts from were the lowest at this charge in HSE06, in a search of many sites, shapes and spins in our DFT code, on an earlier build, in which this charge is stable for some Fermi levels. That leaves out states whose carrier spreads into the host's bands. Such a search misses a lower form in about 4% of cases. r²SCAN relaxed that start, and moved the light atom (C#1) by ±0.02 Å along three axes. The other force constants began as the perfect supercell's in r²SCAN, with guessed springs for new bonds. Those that a local mode needs were then calculated, by further moves along it, until at least 95% of it lay along calculated moves. That analysis is by our own code. To compare methods, the screened hybrid HSE06 and the GGAs PBEsol and RPBE were each set to relax the defect in that cell, and to move it there along the highest of those modes, up to three (only the highest of a degenerate set), allowing for a small change in their shape. All keep that one lattice. Each method's own would change its values. There is no dispersion term, spin–orbit coupling, temperature or zero-point expansion of the lattice.", "lab_check": "For modes of heavier atoms, r²SCAN passed a check against 45 measured lines in semiconductors, with none in an oxide. It found no mode for one. Its harmonic values of the rest were 2.0% off on average and 9% at worst, and its changes between defects in one host were 8% off, with the right sign in 269 of the 270 that were over 3%. HSE06 was about 2% off, and PBEsol and RPBE 3 to 4% too low. Over both H and heavier atoms, 45 isotope shifts were 4.6% off. Most of the measured lines were read in abstracts, reviews and tables, and no mode in a gap of the host's bands was among them.", "known_error": "In 95 defects in oxides, nitrides and other crystals with wide gaps, a cell of about twice this size changed local modes by 0.5% on average and 2.6% at most, but for one that relaxed otherwise. A 2×2×2 k-mesh changed those of about 120 defects by 0.2% on average and 3% at most. Harder PAW files at 950 eV changed 115 defects' modes by 0.5% on average and 7% at most. Moving every atom changed three defects' by at most 0.2%. A mode near a band's edge can count as local in one cell and not in another, and one can be missed if it's weakly localised, above all in a gap, or if it lies mostly on a displaced neighbour. Under 1,000 cm⁻¹ HSE06's values, which come from its forces, are now and then rough. ", "definitions": "A local mode here lies outside the perfect crystal's phonon bands (over 1% above their top, or in a gap and 2.5% clear of them), and has at least 30% of its kinetic energy on the light atoms and their neighbours. The defect's other atoms may have modes of their own, which are given apart, and only where they were calculated and lie over 2% above the bands. The point group is that of the atoms within about 3 Å of the defect, to 0.05 Å. Modes that it makes degenerate are given as one, at their mean, since the cell's shape and its k-points can split them, and can lower the point group too. Wavenumbers are harmonic unless they're called anharmonic, and are for each element's commonest isotope. Whether a mode shows in infrared absorption or Raman scattering isn't calculated. A light atom's force constants and own wavenumbers are with every other atom held, along its three principal axes, and aren't lines of a spectrum. Its quartiles are those of the wavenumbers among which its kinetic energy along that axis is shared once all atoms move. Inside the host's bands these are rough, since they rest mostly on the perfect crystal's force constants, and are no sharp lines. A small v is a vacancy.", "structure_in_r²SCAN": {"shape": "One C lies on a 4-fold site of Si, with 4 O at 1.33 to 1.43 Å. One Ga lies on a 4-fold site of Si, with 4 O at 1.80 to 1.85 Å. Those two atoms are 2.92 Å apart.", "point_group": "C1", "atoms_Å": {"C#1": "0.000 0.000 0.000", "O#2": "-0.041 -0.788 -1.072", "O#3": "-0.518 1.272 -0.327", "O#4": "1.311 0.210 0.487", "O#5": "-0.768 -0.536 1.075", "Ga#6": "1.033 -2.172 -1.663", "Si#7": "-1.287 1.842 -1.654", "Si#8": "2.347 -0.247 1.658", "Si#9": "-2.256 -0.263 1.679"}, "largest_force_left_eV/Å": 0.01}, "electrons_in_r²SCAN": {"net_spin_μB": 0, "least_gap_within_one_spin_at_the_k_point_eV": 6.36, "energies_of_other_net_spins_above_it_unrelaxed_eV": {"2 μB": 6.56}}, "top_of_the_host's_phonon_bands_in_r²SCAN": "1226 cm⁻¹, from the force constants of a perfect cell of 144 sites. Those lack the long-range field of the longest longitudinal optical waves, which may lie higher, or in a gap. Without that field a gap among the optical bands can also close, and a mode in it then isn't listed.", "local_modes": [{"r²SCAN_wavenumber_cm⁻¹": 1239, "degeneracy": 1, "lies": "1% above the host's phonon bands, but so near them that the longest longitudinal optical waves, which the cell lacks, may reach it", "motion": "It mainly stretches O#2–C#1.", "shares_of_its_kinetic_energy": {"C#1": 0.35, "O#2": 0.23}, "moves_for_a_longest_of_1": {"C#1": "-0.03 0.64 0.77", "O#2": "0.07 -0.46 -0.51", "O#3": "-0.07 0.04 -0.14", "O#4": "0.11 -0.06 0.02", "O#5": "-0.10 -0.06 0.05", "Si#7": "0.07 0.03 0.12", "Si#8": "-0.08 0.05 -0.05", "Si#9": "0.10 0.02 -0.05"}, "changes_of_bonds_with_those_moves": {"C#1–O#2": 1.68, "C#1–O#3": -0.32, "C#1–O#4": -0.23, "C#1–O#5": -0.24}, "direction_of_C#1's_move": "40° from the c axis", "isotopes_in_r²SCAN": [{"change": "¹³C in place of ¹²C at C#1", "no_value": "It then mixes with other modes, or no longer counts as local."}, {"change": "¹⁸O in place of ¹⁶O at O#2", "no_value": "It then mixes with other modes, or no longer counts as local."}], "by_method_cm⁻¹": {"r²SCAN": 1239, "HSE06": 1275, "PBEsol": 1219, "RPBE": 1201}, "methods'_range_as_%_of_their_mean": 6.0}, {"r²SCAN_wavenumber_cm⁻¹": 971, "degeneracy": 1, "lies": "in the gap between the host's phonon bands, from 861 to 1062 cm⁻¹", "shares_of_its_kinetic_energy": {"C#1": 0.51, "O#4": 0.12, "O#5": 0.11, "Si#9": 0.04, "O#2": 0.03, "Si#7": 0.02}, "moves_for_a_longest_of_1": {"C#1": "-0.57 0.60 -0.57", "O#2": "0.09 -0.15 0.12", "O#3": "-0.01 -0.07 -0.01", "O#4": "0.27 -0.14 0.28", "O#5": "0.37 -0.13 -0.07", "Si#7": "0.09 -0.06 0.08", "Si#8": "-0.04 0.01 -0.06", "Si#9": "-0.17 0.05 0.04"}, "changes_of_bonds_with_those_moves": {"C#1–O#2": -0.13, "C#1–O#3": -0.93, "C#1–O#4": 0.96, "C#1–O#5": 0.14}, "direction_of_C#1's_move": "55° from the c axis", "isotopes_in_r²SCAN": [{"change": "¹³C in place of ¹²C at C#1", "wavenumber_cm⁻¹": 958, "shift_cm⁻¹": -12.4}], "by_method_cm⁻¹": {"r²SCAN": 971, "HSE06": 1014, "PBEsol": 957, "RPBE": 930}, "methods'_range_as_%_of_their_mean": 8.6}, {"r²SCAN_wavenumber_cm⁻¹": 950, "degeneracy": 1, "lies": "in the gap between the host's phonon bands, from 861 to 1062 cm⁻¹", "shares_of_its_kinetic_energy": {"O#5": 0.35, "O#3": 0.17, "C#1": 0.15, "Si#9": 0.15, "O#4": 0.04, "Si#8": 0.03, "O#2": 0.02, "Si#7": 0.02}, "moves_for_a_longest_of_1": {"C#1": "0.60 -0.21 0.41", "O#2": "-0.24 0.07 0.07", "O#3": "-0.41 0.32 -0.45", "O#4": "0.07 -0.17 0.26", "O#5": "0.80 -0.05 -0.60", "Si#7": "0.07 -0.07 0.17", "Si#8": "-0.14 0.07 -0.15", "Si#9": "-0.43 0.02 0.24"}, "changes_of_bonds_with_those_moves": {"C#1–O#2": 0.14, "C#1–O#3": 1.04, "C#1–O#4": -0.54, "C#1–O#5": -0.93}, "isotopes_in_r²SCAN": [{"change": "¹³C in place of ¹²C at C#1", "wavenumber_cm⁻¹": 939, "shift_cm⁻¹": -11.0}, {"change": "¹⁸O in place of ¹⁶O at O#5", "wavenumber_cm⁻¹": 931, "shift_cm⁻¹": -18.7}], "by_method_cm⁻¹": {"r²SCAN": 950, "HSE06": 978, "PBEsol": 934, "RPBE": 910}, "methods'_range_as_%_of_their_mean": 7.2}, {"r²SCAN_wavenumber_cm⁻¹": 927, "degeneracy": 1, "lies": "in the gap between the host's phonon bands, from 861 to 1062 cm⁻¹", "shares_of_its_kinetic_energy": {"O#3": 0.26, "C#1": 0.25, "O#4": 0.15, "Si#8": 0.12, "Si#7": 0.1, "O#2": 0.04}, "moves_for_a_longest_of_1": {"C#1": "0.93 0.33 -0.15", "O#2": "-0.33 0.02 -0.02", "O#3": "0.20 -0.61 0.58", "O#4": "0.39 -0.12 0.52", "O#5": "-0.19 0.05 -0.05", "Si#7": "-0.18 0.21 -0.30", "Si#8": "-0.29 0.13 -0.31", "Si#9": "-0.07 0.02 0.07"}, "changes_of_bonds_with_those_moves": {"C#1–O#2": 0.12, "C#1–O#3": -0.75, "C#1–O#4": -0.34, "C#1–O#5": 0.79}, "direction_of_C#1's_move": "81° from the c axis", "isotopes_in_r²SCAN": [{"change": "¹³C in place of ¹²C at C#1", "wavenumber_cm⁻¹": 921, "shift_cm⁻¹": -6.6}]}, {"r²SCAN_wavenumber_cm⁻¹": 913, "degeneracy": 1, "lies": "in the gap between the host's phonon bands, from 861 to 1062 cm⁻¹, but so near them that the longest longitudinal optical waves, which the cell lacks, may reach it", "shares_of_its_kinetic_energy": {"C#1": 0.47, "O#4": 0.15, "O#3": 0.08, "Si#7": 0.07, "O#5": 0.07, "Si#8": 0.02}, "moves_for_a_longest_of_1": {"C#1": "0.67 0.56 -0.49", "O#2": "-0.04 -0.07 0.12", "O#3": "-0.25 0.10 -0.23", "O#4": "-0.44 -0.09 -0.19", "O#5": "-0.19 -0.17 0.23", "Si#7": "0.15 -0.09 0.19", "Si#8": "0.12 0.00 0.08", "Si#9": "-0.02 0.06 0.00"}, "changes_of_bonds_with_those_moves": {"C#1–O#3": -0.13, "C#1–O#4": -1.02, "C#1–O#5": 1.28}, "direction_of_C#1's_move": "61° from the c axis", "isotopes_in_r²SCAN": [{"change": "¹³C in place of ¹²C at C#1", "wavenumber_cm⁻¹": 891, "shift_cm⁻¹": -21.5}]}], "light_atoms_in_r²SCAN": [{"atom": "C#1", "neighbours_Å": {"O#2": 1.331, "O#3": 1.412, "O#4": 1.415, "O#5": 1.426}, "principal_axes": [{"axis": "-0.05 0.65 0.76", "force_constant_eV/Å²": 46.7, "own_wavenumber_cm⁻¹": 1028, "quartiles_cm⁻¹": [810, 1080, 1240]}, {"axis": "-0.70 0.51 -0.49", "force_constant_eV/Å²": 36.7, "own_wavenumber_cm⁻¹": 912, "quartiles_cm⁻¹": [950, 970, 970]}, {"axis": "0.71 0.56 -0.43", "force_constant_eV/Å²": 32.2, "own_wavenumber_cm⁻¹": 855, "quartiles_cm⁻¹": [910, 910, 930]}]}], "bonds_by_method_Å": {"C#1–O#2": {"r²SCAN": 1.331, "HSE06": 1.327, "PBEsol": 1.335, "RPBE": 1.34}}, "host_crystal": {"primitive_cell_Å": ["4.9192 0.0000 0.0000", "-2.4596 4.2602 0.0000", "0.0000 0.0000 5.4160"], "supercell_matrices": {"72 sites": [[-1, -2, -1], [1, 2, -1], [2, 0, -1]]}}, "run_times": ["r²SCAN relaxation, force constants and local modes, in VASP, in the small cell (72 atoms): 6,329 s on 16 vCPUs (Intel Xeon).", "HSE06 relaxation and displacements, in VASP, in the small cell (72 atoms): 3,173 s on 16 vCPUs (Intel Xeon).", "PBEsol relaxation and displacements, in VASP, in the small cell (72 atoms): 498 s on 16 vCPUs (AMD EPYC).", "RPBE relaxation and displacements, in VASP, in the small cell (72 atoms): 328 s on 16 vCPUs (Intel Xeon).", "r²SCAN single point at another spin, in VASP, in the small cell (72 atoms): 211 s on 16 vCPUs (AMD EPYC)."]}